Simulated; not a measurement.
{"formula": "Fr3Ca2Cl7", "space_group": "I4/mmm", "property": "orbital make-up of the electronic states", "method": {"name": "r²SCAN+rVV10, with Löwdin's projections of the states", "program": "our DFT code", "known_error": "In our tests on 61 crystals, our DFT code and VASP agreed within 0.05 eV on a centre and 1 point on a share nine times in ten, but another choice of orbitals often changes a share by 10 to 60% of itself, and typically moves a centre by 0.1 eV, or by 0.3 for an early metal's d and 0.7 for a metal's p."}, "notes": ["Our DFT code projects the states on free atoms' orbitals, made orthogonal by Löwdin's method, and our own script averages over energy, so counts and shares are approximate.", "A shell's centre is the mean energy of the middle 80% of its filled states, over all its element's atoms, and its marks are the means around their 10% and 90% points. Its count includes its share of the bonds, so a formally empty shell has one too.", "Energies are from the valence-band top, and states are counted down to −17 eV. A shell may have gaps between its marks, so its centre is a mean and needn't be a level. Weight in a distant band can pull a mark far out, and the centre too.", "The shares of the highest filled and the lowest empty state are means over any states that are degenerate with them. Those within 0.3 eV can differ, since a flatter band nearby can outweigh that state.", "The empty d shell of Ca is projected on for the shares, and not for the counts.", "The d shell of Ca is wide enough to take in part of the neighbours' states, so its weight in the filled states can be too high.", "The values leave out spin–orbit coupling.", "The remaining notes are on the crystal's structure and ground state.", "Nearly all the compounds of Fr from which the hull is built are copies of like elements' compounds, so a missing competing phase is likelier than usual.", "The gap of a halide in r²SCAN+rVV10 is typically 25 to 35% too narrow, by our tests."], "caution": "Some of these results are doubtful; see the notes after them.", "structure": {"cell": {"a": 5.375, "c": 28.159}, "sites": [["Fr", "2a", 0, 0, 0], ["Fr", "4e", 0, 0, 0.1833], ["Ca", "4e", 0, 0, 0.4033], ["Cl", "2b", 0, 0, 0.5], ["Cl", "4e", 0, 0, 0.3075], ["Cl", "8g", 0, 0.5, 0.0942]], "relaxed_in": "r²SCAN+rVV10", "starting_structure": "a guess, made by putting other elements into another crystal's structure, with its cell estimated from like compounds, by learned potentials and a fit to DFT's volumes"}, "values": {"filled_shells": {"Cl 3p": {"electrons_per_atom": 5.8, "centre_eV": -0.82, "lower_mark_eV": -1.8, "upper_mark_eV": -0.2}}, "shares_within_0.3_eV_of_the_valence_band_top_percent": {"Cl 3p": 97, "the rest": 2}, "shares_within_0.3_eV_of_the_conduction_band_bottom_percent": {"Cl 3p": 2, "Ca 3d": 1, "the rest": 97}, "shares_of_the_highest_filled_state_percent": {"Cl 3p": 99, "the rest": 1}, "shares_of_the_lowest_empty_state_percent": {"Cl 3p": 1, "the rest": 99}}, "ground_state": {"method": "r²SCAN+rVV10", "program": "our DFT code", "energy_above_hull_meV_per_atom": 3, "magnetic_order": "none"}, "notes_on_the_results": {"notes": ["The rest of the states lies in shells that aren't named, such as most elements' outer s, or in no orbital, as between the atoms. At the conduction-band bottom it is so large that the named shells are a poor description. Most metals' empty p shells aren't projected on, so their neighbours' counts and shares take in part of that weight."]}, "run_times": {"this_property": ["Our DFT code, r²SCAN+rVV10 single point with density of states, 2 runs (12 atoms, 5×5×5 k-mesh, 11×11×11 k-mesh for the density of states): 20 to 35 s each on 16 vCPUs.", "Of these, the runs added for the analysis of the shells (methods run: r²SCAN+rVV10) used 9.3 vCPU-minutes.", "Of these, the runs added for the analysis of the band edges (methods run: r²SCAN+rVV10) used 5.3 vCPU-minutes.", "A calculation may also rest on runs that weren't added for it."]}}